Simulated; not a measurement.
{"title": "Electromigration barriers: the Al vacancy in Al2Ca", "crystal": {"formula": "Al2Ca", "structure": "C15", "space group": "Fd-3m (227)", "r²SCAN conventional cell's edges in Å, and its angles": [7.983, 7.983, 7.983, 90.0, 90.0, 90.0]}, "method": "Plane-wave PAW DFT in our DFT code, in a periodic cell of 96 sites, at the perfect crystal's lattice at 0 K, with no spin–orbit coupling or zero-point energy. The learned potential PET-MAD proposed the starting structures, and gives none of the values. Structures and vibrations are r²SCAN's, without spin, with 0.25 eV of Gaussian smearing and k-points about 0.23 Å⁻¹ apart. Energies are single points on an interpolated mesh that is three times as fine, extrapolated from 0.15 eV of smearing to none, each with a search for lower electronic and magnetic states at 0.39 Å⁻¹. PBEsol and RPBE take those structures, scaled to their own volumes of the crystal. The smooth cutoff's middle is 360 eV in r²SCAN and 360 eV in the others. Each energy is corrected to zero pressure, by r²SCAN's stress and bulk modulus.", "lab_check": "This method missed its lab check. The main method differed from the measured values of 12 energies of vacancies' formation and migration by 12% on average; 5 elements' activation energies of self-diffusion by 3% on average; 5 elements' diffusion coefficients at high temperatures by a factor of 6.9 on average (all too low); 7 tracers' activation energies in compounds by 27% on average (5 too high); and 4 tracers' diffusion coefficients in compounds by a factor of 110 on average (all too low). Those are in Al, Co, Cu, Mo, MoSi2, Ni2Si, Ni3Al, NiAl, TiAl and W, and we found no firm value for Ru, Rh or Ir. Only the compounds' tracers were outside our limits. Compounds were taken as exactly stoichiometric, though a slight excess of one element can move their energies by more than these misses.", "our_tests": "In r²SCAN, in five or six crystals of high symmetry, cells of over twice the size moved 24 single defects' formation energies by 2% on average (0.13 eV at most), and 10 vacancies' barriers by 2% (0.08 eV). One of those cells' 9 searches for an interstitial missed its lowest form, by 0.2 eV. Denser k-points moved such energies by under 1% on average, and prefactors by up to threefold. A second search, on another potential, repeated 20 of 20 defects' barriers, and VASP's single points differed on 13 by under 1% on average (0.04 eV at most). A search can still miss a lower form or route. ", "about": "As this defect travels it carries 1 Al atom the other way. A migration barrier is the highest saddle of the lowest route found on which the defect advances without end, over the lowest form that has the same atoms, which needn't lie on that route. How much it carries depends on its number too, so the activation energy adds its formation energy, with atoms taken from or given to the bulk. That is an effective energy at 300 °C, with the chemical potentials that the bulk's single defects set at the exact composition. Rates are from classical harmonic transition-state theory, with the forms in equilibrium with each other, and are poor for barriers under about 0.15 eV. All methods use r²SCAN's vibrations of all the free atoms, in which any mode under 1.0 THz counts as that, but for a saddle's unstable one. Diffusion is that of a walk on the listed hops. A hop with no prefactor of its own takes that of r²SCAN's limiting one, and a form with no vibrations of its own takes the entropy of r²SCAN's lowest. The walk's count of parallel paths can be threefold off. The temperatures stand for a working chip, an accelerated test and the hottest step in making its wiring, at zero pressure. The current's force isn't calculated here. Lengths are in Å, volumes in Å³, charges in e and moments in μB. Bader charges are rough, and are left out where the program found their basins unstable.", "search": {"about": "The potential tried hops of near atoms of either element into an empty site, and of two in a chain where one alone fell back. The defect had to stay within about 5 Å across, with at most three further misplaced atoms or empty sites. It sought no saddle over 7 eV. r²SCAN screened the likely hops by single points, and refined the lowest routes by climbing-image elastic bands.", "on the potential": {"forms": 7, "elastic bands": 6}, "in r²SCAN": {"single points": 3, "relaxations": 1, "elastic bands": 1}}, "effective formation energy of its lowest form, eV": {"r²SCAN": 1.34, "PBEsol": 1.3, "RPBE": 1.19, "spread": "0.15 eV, or 12% of their mean size"}, "supercell": [[7.9829, 7.9829, 7.9829], [-7.9829, 7.9829, 7.9829], [-7.9829, -7.9829, 7.9829]], "perfect crystal, in r²SCAN": {"Al": {"mean Bader charge": -0.64, "mean Bader volume": 24.5}, "Ca": {"mean Bader charge": 1.27, "mean Bader volume": 14.6}}, "forms, with energies over each method's lowest": [{"form": 1, "energy, eV": {"r²SCAN": 0.0, "PBEsol": 0.0, "RPBE": 0.0}, "in r²SCAN": {"parts": [{"part": "Al vacancy", "neighbours": {"Al": "6 at 2.86", "Ca": "6 at 3.32"}, "neighbours in the perfect cell": {"Al": "6 at 2.82", "Ca": "6 at 3.31"}, "neighbours' mean Bader charges": {"Al": -0.73, "Ca": 1.27}}], "structure": {"elements, in order": "Al63Ca32", "positions": [[1.0457, 3.0167, 3.0167], [-4.9655, 9.0286, 10.9999], [-4.9658, -4.9661, 9.0284], [-2.9912, 0.9979, 4.9871], [-2.9935, 2.9906, 6.988], [-0.9996, 0.997, 6.9879], [-1.0002, 2.9871, 4.9854], [1.0024, 4.9833, 4.9834], [0.9951, 6.9833, 6.9833], [2.9869, 4.9895, 6.9919], [-4.996, -0.9911, 12.9723], [-2.9995, -2.9995, 8.9852], [-2.9936, -0.9913, 10.97], [-8.9741, 4.9894, 18.9528], [-0.9996, -0.9997, 8.9779], [0.9979, 0.998, 8.9808], [0.9989, 2.9955, 10.9738], [-4.9875, 8.9818, 18.9568], [2.9953, 2.9953, 8.9837], [4.9951, 4.9953, 8.9764], [-2.9897, -0.9912, 2.9962], [-8.9743, 4.9932, 10.9792], [-1.0212, -1.0209, 0.9504], [-6.9851, 0.9979, 8.9808], [-6.9841, 2.9907, 10.9784], [-4.9876, 1.0008, 10.9782], [-4.9873, 2.9907, 8.9816], [-2.9957, 4.9915, 8.9808], [-2.9974, 6.9826, 10.97], [-0.9949, 4.9893, 10.9735], [-0.9948, 6.9832, 8.9801], [0.9979, 8.9808, 8.9809], [1.0007, 10.9782, 10.9783], [2.9908, 8.9818, 10.9784], [-4.9923, 2.9957, 16.9646], [-2.9875, 0.9937, 12.9782], [-2.9898, 2.9962, 14.9746], [-1.021, 0.9504, 14.945], [-0.9912, 2.9961, 12.9762], [0.9981, 4.9868, 12.9748], [-6.9859, -0.9949, 6.9831], [-4.9959, -2.9976, 6.9826], [-4.9924, -0.9948, 4.9894], [-10.9789, 0.998, 12.9747], [-10.9804, 2.9872, 14.9654], [-8.9778, 0.9971, 14.9661], [-8.9777, 2.9906, 12.9724], [-6.985, 4.9917, 12.97], [-6.986, 6.9834, 14.9708], [-4.9925, 4.9894, 14.9709], [-4.9959, 6.9828, 12.9684], [-2.9992, 8.9855, 12.9665], [-2.9936, 10.97, 14.9748], [-0.9995, 8.9781, 14.9663], [-0.991, 10.9698, 12.9722], [0.9935, 12.9784, 12.9781], [-7.0329, 6.962, 6.9619], [-4.9868, 4.9931, 6.9915], [-12.9699, -0.9913, 12.9762], [-2.9916, 4.9872, 16.9639], [-10.9766, -0.9949, 10.9735], [-8.9832, -2.9975, 10.9701], [-8.9828, -0.9947, 8.9802], [4.0195, 4.0195, 4.0194], [5.9593, 5.9593, 5.9593], [0.0006, 3.9884, 7.9829], [1.996, 5.9902, 9.9783], [3.9983, 7.9868, 7.9867], [-2.0079, 1.9971, 1.9967], [0.0037, 0.0037, 11.9812], [-5.9856, -5.9861, 5.9754], [-3.9894, -3.9894, 3.9951], [-1.9979, -1.9978, 5.9837], [-0.0012, -0.0014, 4.0038], [1.9921, 1.9922, 5.9803], [-3.9894, 3.9951, 11.9764], [-1.9979, 5.9837, 13.9681], [-0.0001, 7.9834, 11.9715], [-5.9877, 1.9959, 5.9902], [-3.9879, 3.9935, 3.9935], [-1.9991, 5.9851, 5.9851], [-7.9849, -3.9788, 7.9816], [-5.9909, -2.0026, 9.9749], [-3.9944, -0.0001, 7.9835], [-1.9926, 1.9951, 9.9788], [-7.983, 3.9885, 15.9664], [-5.9879, 5.9903, 17.9618], [-3.9946, 7.9836, 15.9658], [-9.9757, 1.996, 9.9783], [-7.9791, 3.9983, 7.9867], [-5.9861, 5.9754, 9.9793], [-3.9785, 7.9813, 7.9815], [-2.0022, 9.975, 9.9749], [-7.9824, -0.0001, 11.9714], [-5.9871, 1.9953, 13.9731]]}}}], "hops, with energies likewise": [{"hop": 1, "from form": 1, "to form": 1, "moves": ["Al goes 2.89 Å along about ⟨011⟩, from Al's site to Al's site"], "saddle, eV": {"r²SCAN": 0.87, "PBEsol": 0.79, "RPBE": 0.74}, "r²SCAN Vineyard prefactor from form 1, THz": 6.8}], "directions": {"in any direction": {"the hops in one period of r²SCAN's route, each in some orientation and sense": [1, 1], "limiting hop": {"r²SCAN": 1, "PBEsol": 1, "RPBE": 1}, "migration barrier, eV": {"r²SCAN": 0.87, "PBEsol": 0.79, "RPBE": 0.74, "spread": "0.13 eV, or 16% of their mean size"}, "activation energy, with its formation, eV": {"r²SCAN": 2.21, "PBEsol": 2.09, "RPBE": 1.93, "spread": "0.28 eV, or 13% of their mean size"}, "r²SCAN migration volume": 3.9, "rates": {"r²SCAN unstable mode, i THz": 3.8, "r²SCAN Vineyard prefactor from form 1, in the fixed cell, THz": 6.8, "prefactor with thermal expansion, as used, THz": 16.0, "log10 of the passages over one such saddle each way, per second, over the number of defects in the lowest form": {"100 °C": {"r²SCAN": 1.5, "PBEsol": 2.6, "RPBE": 3.2, "spread": 1.7}, "300 °C": {"r²SCAN": 5.6, "PBEsol": 6.3, "RPBE": 6.7, "spread": 1.1}, "400 °C": {"r²SCAN": 6.7, "PBEsol": 7.3, "RPBE": 7.7, "spread": 1.0}}}, "log10 of the defect's own diffusion coefficient at 300 °C, in cm²/s": {"r²SCAN": -9.5, "PBEsol": -8.8, "RPBE": -8.4}, "limiting saddle, in r²SCAN": {"moving atoms": [{"element": "Al", "off the straight line": 0.09, "neighbours": {"Al": "2 at 2.61", "Ca": "1 at 3.06, 2 at 3.08"}, "Bader charge": -0.62, "Bader volume": 30.4}], "structure": {"elements, in order": "Al63Ca32", "positions": [[0.9558, 1.9958, 1.9958], [-4.8614, 8.9538, 11.0033], [-4.8613, -4.9624, 8.9539], [-3.0084, 0.9948, 4.993], [-2.9883, 2.9966, 6.9788], [-0.9971, 0.9975, 6.9847], [-1.0057, 2.9955, 4.9655], [0.955, 5.0084, 5.0084], [0.9913, 6.9708, 6.9708], [2.9927, 4.9741, 6.9731], [-4.9902, -1.0098, 12.957], [-2.9827, -2.9848, 8.9874], [-2.9946, -0.9952, 10.9737], [-8.9731, 4.9947, 18.9569], [-0.9902, -0.9895, 8.9908], [1.0054, 0.9972, 8.9805], [1.0054, 2.9943, 10.9769], [-4.9848, 8.9824, 18.9617], [2.9982, 2.9921, 8.9786], [4.9947, 4.9956, 8.9779], [-3.0084, -1.0015, 2.9967], [-8.9801, 4.9897, 10.9769], [-1.0057, -0.974, 0.996], [-6.9775, 0.9976, 8.9802], [-6.9775, 2.9939, 10.9772], [-4.9847, 0.9957, 10.975], [-4.9848, 2.9958, 8.9823], [-2.9945, 4.9867, 8.9837], [-2.9826, 6.9764, 10.9699], [-0.9902, 4.981, 10.9666], [-0.9901, 6.9797, 8.9834], [1.0045, 8.9624, 8.9624], [1.0045, 10.995, 10.995], [2.9686, 8.9769, 10.9805], [-5.0144, 2.9976, 16.9598], [-2.9883, 0.995, 12.9786], [-3.0085, 2.9968, 14.9644], [-1.0057, 0.9961, 14.9919], [-0.9971, 2.994, 12.9727], [0.9976, 4.9924, 12.9629], [-6.9853, -0.9884, 6.982], [-4.9806, -2.9759, 6.9674], [-4.9962, -0.9964, 4.988], [-10.9775, 1.0007, 12.9696], [-10.9656, 2.987, 14.9593], [-8.9731, 1.0005, 14.9627], [-8.9731, 2.9837, 12.964], [-6.9853, 4.98, 12.9753], [-6.9853, 6.9821, 14.9774], [-4.9962, 4.988, 14.9694], [-4.9806, 6.9675, 12.9899], [-2.9827, 8.9875, 12.981], [-2.9945, 10.9737, 14.9707], [-0.9902, 8.9908, 14.9764], [-0.9902, 10.974, 12.9776], [0.9913, 12.9866, 12.9865], [-7.028, 6.9661, 6.9661], [-4.9903, 5.0014, 7.0004], [-12.9732, -0.9826, 12.9843], [-3.0084, 4.993, 16.9607], [-10.9712, -1.0041, 10.9795], [-8.9887, -3.0174, 10.9784], [-8.98, -0.9981, 8.9804], [4.0132, 3.9972, 3.9972], [5.9654, 5.9772, 5.9772], [0.0047, 3.9773, 7.9654], [1.9933, 5.9799, 9.9719], [3.9965, 7.9766, 7.9766], [-2.1013, 1.9958, 1.9957], [0.0047, 0.0142, 11.992], [-5.9939, -5.9721, 6.0147], [-3.9929, -3.9939, 3.9885], [-2.0037, -2.0044, 5.9959], [-0.0424, -0.0655, 4.057], [1.989, 1.9807, 5.9597], [-3.9929, 3.9886, 11.972], [-2.0038, 5.9959, 13.9615], [0.0039, 7.9841, 11.9734], [-5.9896, 2.0026, 5.9946], [-3.9864, 3.9979, 3.9979], [-2.0175, 5.9973, 5.9973], [-8.0253, -3.9259, 7.9174], [-5.9939, -2.0232, 9.9636], [-3.9929, 0.003, 7.9854], [-1.9889, 1.9958, 9.9787], [-7.9791, 3.9904, 15.967], [-5.9897, 5.9946, 17.9685], [-3.9929, 7.9854, 15.9689], [-9.9719, 1.9958, 9.9787], [-7.9783, 4.0091, 7.9971], [-5.994, 6.0147, 9.9938], [-3.9697, 7.9772, 7.9772], [-1.9586, 9.9787, 9.9787], [-7.9783, -0.0175, 11.9602], [-5.9896, 1.989, 13.9628]]}}}}, "for reference, copper's vacancy, calculated alike": {"migration barrier, eV": {"r²SCAN": 0.81, "PBEsol": 0.82, "RPBE": 0.69}, "activation energy, with its formation, eV": {"r²SCAN": 1.96, "PBEsol": 2.07, "RPBE": 1.68}}, "run_times": ["r²SCAN relaxation of the crystal, and its stresses in each functional, in our DFT code (6 atoms): 47 s on 16 vCPUs (AMD EPYC).", "r²SCAN relaxation in our DFT code (96 atoms): 10 s on 16 vCPUs (AMD EPYC).", "r²SCAN single point, with a search for lower electronic states, in our DFT code, 3 runs (95 to 96 atoms): 11 to 13 s each on one H200.", "PBEsol single point, with a search for lower electronic states, in our DFT code, 3 runs (95 to 96 atoms): 10 to 13 s each on one H200.", "RPBE single point, with a search for lower electronic states, in our DFT code, 3 runs (95 to 96 atoms): 9 to 11 s each on one H200.", "r²SCAN vibrations in our DFT code, 4 runs (95 to 96 atoms): 8 to 86 s each on one H200.", "search for forms and paths on a learned potential (95 atoms): 80 s on 16 vCPUs (AMD EPYC).", "r²SCAN single points on proposed structures in our DFT code (95 atoms): 8 s on one H200.", "r²SCAN relaxation in our DFT code (95 atoms): 7 s on one H200.", "r²SCAN climbing-image elastic band in our DFT code (95 atoms): 15 s on one H200."]}